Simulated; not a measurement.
{"material": "P4/n SrBr₂(110) on R-3m RbSmSe₂(0001)", "family": "junctions of semiconductors and insulators", "design": {"substrate": "RbSmSe2", "film": "SrBr2", "fit": 1}, "method": "One abrupt interface between two stoichiometric slabs in vacuum, at 0 K, with the film strained to the substrate. Indices are on the axes of each space group's standard setting. Each crystal was relaxed beforehand in r²SCAN+rVV10 in VASP. The learned potential PET-MAD ranked its faces and endings, and with D3 chose the arrangement, and but for magnetic metals and some other magnets set the film's thinning and inner displacements and each slab's far face, which DFT holds as they are. r²SCAN+rVV10 in our DFT code (PAW, 480 eV, dipole correction) relaxed up to 6 Å on each side of the interface, and the same atoms of each slab alone, for up to three pairs of endings. The values are those of the pair with the highest work of separation less the cost of its two cuts, which is the potential's less what the bare slabs gain in DFT. Band edges are those of the unstrained bulk crystals in HSE06, plus any spin–orbit shift from r²SCAN in VASP, lined up by the atoms' potentials in each slab's middle, and followed to the interface along any field there.", "check_against_measurements": {"summary": "The valence offsets were compared with published measurements on 103 pairs, whatever face was measured, and the conduction offsets on 40, many of them derived from measured gaps. They were 0.91 and 0.93 eV off (root mean square). Half of the valence offsets were within 0.38 eV, but 19 missed by over 1 eV, and the worst by 3.9 eV. Sorted afterwards, those with a face that is said to be made neutral by a partly filled plane, or with a warning of a field, did no better than predicting no change, and those with a gap of over 6 eV were about 1.2 eV off. The work and the dipole are unchecked. About a fifth of the library was added after this comparison: most of its magnets, ordered alloys and semimetals, every crystal of over 24 atoms, and those with Pr, Nd or a noble gas.", "properties": {"valence offset": {"bar": "missed, with a mean error in a change of 0.92 eV, against a bar of 0.35 and 1.76 for predicting no change", "least_change_taken_as_resolved": "0.95 eV"}, "conduction offset": {"bar": "missed, with a mean error in a change of 0.70 eV, against a bar of 0.35 and 1.42 for predicting no change", "least_change_taken_as_resolved": "0.95 eV"}}}, "known_limit": "Where our DFT code holds a lanthanide's 4f shell in the core, it uses pslibrary's PAW files with an added f projector. That projector was set by agreement with VASP, so a repeat in VASP isn't wholly independent.", "warnings": ["The 4f electrons of Sm are held in the core, as for a trivalent atom, by pslibrary's PAW files with an added f projector that was set by agreement with VASP.", "Only those faces of SrBr₂ that have small cells were tried, so it may have one of lower energy.", "Nothing tests how far the two crystals would react in time, or whether this interface could be grown. Other faces, endings or oxygen contents can give very different values."], "caution": "Some of these results are doubtful; see the notes after them.", "substrate": {"formula": "RbSmSe2", "space_group": "R-3m", "lattice_lengths_A": [4.289, 4.289, 23.726], "face": "(0001)", "cells_in_the_ending": 2, "outer_planes_before_relaxing": "Rb, Se₂ at 2.4 Å", "on_the_relaxed_bare_face": "each element's outermost atom lies at a depth of 0.0 Å for Rb, 2.0 Å for Se and 3.6 Å for Sm", "hse06_gap_eV": 2.51, "r2scan_rvv10_gap_without_spin_orbit_coupling_eV": 2.19, "spin_orbit_coupling_included": true, "bare_ionisation_energy_eV": 2.05, "bare_electron_affinity_eV": -0.46}, "film": {"formula": "SrBr2", "space_group": "P4/n", "lattice_lengths_A": [11.598, 11.598, 7.085], "face": "(110)", "cells_in_the_ending": 1, "outer_planes_before_relaxing": "Sr₂Br₂, Br₄ at 1.7 Å, Sr₂ at 2.7 Å (the cut goes through a plane of Sr₄Br₄, and leaves it partly filled, with Sr₂Br₂)", "on_the_relaxed_bare_face": "each element's outermost atom lies at a depth of 0.0 Å for Br and 0.7 Å for Sr", "note": "The lattice lengths are the unstrained crystal's, and the bare levels the strained film's.", "hse06_gap_eV": 5.51, "r2scan_rvv10_gap_without_spin_orbit_coupling_eV": 5.03, "spin_orbit_coupling_included": true, "bare_ionisation_energy_eV": 6.7, "bare_electron_affinity_eV": 1.19}, "fit": "1 cell of SrBr₂(110) on 8 of RbSmSe₂(0001), with [001] along [1-100], in 127.4 Å² and 186 atoms; the film is strained by +4.9% and +4.6% in the plane and −3.4% along its normal", "values": {"valence_offset_eV": -2.06, "conduction_offset_eV": 0.94, "work_of_separation_J_per_m2": 0.53, "shortest_distance_across_A": 3.03, "interface_dipole_eV": 2.59, "alignment": "straddling (type I), with the lower conduction edge in RbSmSe₂ and the higher valence edge in RbSmSe₂"}, "standard_errors": {}, "definitions": {"valence_offset_eV": "The film's valence edge less the substrate's.", "conduction_offset_eV": "The film's conduction edge less the substrate's.", "work_of_separation_J_per_m2": "The energy to part the interface into two relaxed slabs, with the film still strained.", "shortest_distance_across_A": "The shortest distance between an atom of the substrate and one of the film.", "interface_dipole_eV": "How far joining raises the film's levels against the substrate's, from where a common vacuum level puts them."}, "search": ["the learned potential PET-MAD, with D3's dispersion, relaxed 40 placings of 3 pairs of endings, and has a work of separation of 0.56 J/m² for this one", "RbSmSe₂(0001) is made neutral by a partly filled outer plane, and ends, before relaxing and in 2 cells of its face, in Rb, Se₂ at 2.4 Å", "SrBr₂ ends, before relaxing and in one cell of its face, in Sr₂Br₂, Br₄ at 1.7 Å, Sr₂ at 2.7 Å (the cut goes through a plane of Sr₄Br₄, and leaves it partly filled, with Sr₂Br₂)", "the potential has no spin, and was given Y in place of Sm"], "other_endings": ["in the same DFT with SrBr₂ ending in Br₂, Sr₄Br₄ at 1.6 Å (the cut goes through a plane of Br₄, and leaves it partly filled, with Br₂), which ranks 0.31 J/m² behind: valence offset −4.83 eV, conduction offset −1.83 eV, dipole +0.86 eV and work of separation 0.19 J/m², with a bare ionisation energy of 7.74 eV for SrBr₂ and Br–Rb nearest across (its joined cell's furthest atom, of Rb, moved 2.68 Å; less sure, for a rearranged joined cell)", "in the same DFT with SrBr₂ ending in Br₂, Sr₂ at 0.9 Å, Br₄ at 1.5 Å, Sr₂ at 2.4 Å (the cut goes through a plane of Br₄, and leaves it partly filled, with Br₂), which ranks 0.35 J/m² behind: valence offset −4.83 eV, conduction offset −1.84 eV, dipole +0.48 eV and work of separation 0.15 J/m², with a bare ionisation energy of 7.36 eV for SrBr₂ and Br–Rb nearest across (its joined cell's furthest atom, of Br, moved 0.65 Å)"], "bonding": "shortest distance across 3.03 Å (Sr–Se, the film's atom first); contacts within 1.17 times their covalent radii and 0.7 Å of both atoms' shortest: Sr–Se 3.1 per nm² at 3.03–3.16 Å, Br–Rb 9.4 per nm² at 3.16–3.61 Å, Sr–Rb 1.6 per nm² at 3.66–3.82 Å", "structure": {"cell_A": [[-6.433, -3.714, 0.0], [8.578, -14.857, 0.0], [0.0, 0.0, 61.44]], "symbols": "Rb Se Se Sm Sm Se Se Rb Rb Se Se Sm Sm Se Se Rb Rb Se Se Sm Sm Se Se Rb Rb Se Se Sm Sm Se Se Rb Rb Se Se Sm Sm Se Se Rb Rb Se Se Sm Sm Se Se Rb Rb Se Se Sm Sm Se Se Rb Rb Se Se Sm Sm Se Se Rb Rb Se Se Sm Sm Se Se Rb Rb Se Se Sm Sm Se Se Rb Rb Se Se Sm Sm Se Se Rb Rb Se Se Sm Sm Se Se Rb Sr Br Br Sr Br Br Br Br Sr Sr Br Br Br Br Sr Sr Br Br Br Br Sr Sr Br Br Br Br Sr Sr Br Br Br Br Sr Sr Br Br Br Br Sr Sr Br Br Br Br Sr Sr Br Br Br Br Sr Sr Br Br Br Br Sr Sr Br Br Br Br Sr Sr Br Br Br Br Sr Sr Br Br Br Br Sr Sr Br Br Br Br Sr Sr Br Br Br Br Sr Br Br Sr", "substrate_atoms": 96, "positions_from_the_learned_potential_A": [[2.12, -11.16, 6.87], [-0.0, -12.38, 8.97], [2.15, -8.67, 8.95], [4.31, -9.9, 10.47], [-0.02, -9.92, 10.49], [2.14, -11.14, 12.01], [4.29, -7.43, 12.01], [2.14, -8.67, 14.38], [0.0, -12.38, 14.38], [0.0, -9.9, 16.74], [4.29, -9.9, 16.74], [-2.14, -11.14, 18.33], [2.14, -11.14, 18.33], [2.14, -8.67, 19.92], [-0.0, -12.38, 19.92], [4.29, -9.9, 22.29], [0.0, -9.9, 22.29], [2.2, -11.15, 24.63], [4.29, -7.44, 24.59], [0.02, -12.41, 26.14], [2.19, -8.69, 26.15], [4.3, -9.89, 27.79], [0.01, -9.87, 27.47], [1.61, -11.36, 29.88], [-0.02, -7.45, 6.87], [-2.15, -8.67, 8.97], [0.0, -4.95, 8.95], [2.16, -6.18, 10.47], [-2.17, -6.2, 10.49], [-0.0, -7.43, 12.01], [2.14, -3.71, 12.01], [0.0, -4.95, 14.38], [-2.14, -8.67, 14.38], [-2.14, -6.19, 16.74], [2.14, -6.19, 16.74], [-4.29, -7.43, 18.33], [0.0, -7.43, 18.33], [-0.0, -4.95, 19.92], [-2.14, -8.67, 19.92], [2.14, -6.19, 22.29], [-2.14, -6.19, 22.29], [0.03, -7.38, 24.6], [-4.3, -7.38, 24.59], [-2.12, -8.67, 26.05], [0.02, -4.89, 26.11], [2.19, -6.09, 27.63], [-2.22, -6.18, 27.69], [0.04, -7.35, 29.66], [-2.17, -3.73, 6.87], [-4.29, -4.96, 8.97], [-2.14, -1.24, 8.95], [0.02, -2.47, 10.47], [-4.31, -2.49, 10.49], [-2.14, -3.71, 12.01], [-0.0, -0.0, 12.01], [-2.14, -1.24, 14.38], [-4.29, -4.95, 14.38], [-4.29, -2.48, 16.74], [0.0, -2.48, 16.74], [-6.43, -3.71, 18.33], [-2.14, -3.71, 18.33], [-2.14, -1.24, 19.92], [-4.29, -4.95, 19.92], [0.0, -2.48, 22.29], [-4.29, -2.48, 22.29], [-2.16, -3.7, 24.67], [8.55, -14.87, 24.67], [-4.35, -4.89, 26.2], [6.4, -16.08, 26.27], [0.07, -2.57, 27.78], [4.27, -17.33, 27.76], [-2.38, -3.63, 30.28], [4.27, -14.88, 6.87], [2.14, -16.1, 8.97], [4.29, -12.38, 8.95], [6.45, -13.61, 10.47], [2.12, -13.63, 10.49], [4.29, -14.86, 12.01], [6.43, -11.14, 12.01], [4.29, -12.38, 14.38], [2.14, -16.1, 14.38], [2.14, -13.62, 16.74], [6.43, -13.62, 16.74], [0.0, -14.86, 18.33], [4.29, -14.86, 18.33], [4.29, -12.38, 19.92], [2.14, -16.1, 19.92], [6.43, -13.62, 22.29], [2.14, -13.62, 22.29], [4.29, -14.89, 24.67], [6.43, -11.16, 24.64], [2.11, -16.13, 26.26], [4.32, -12.43, 26.22], [6.41, -13.64, 27.73], [2.12, -13.63, 27.65], [4.2, -14.72, 30.15], [1.48, -10.83, 53.91], [-1.23, -9.48, 54.57], [2.12, -7.96, 54.56], [-0.57, -6.67, 53.61], [3.46, -12.9, 53.08], [1.58, -4.71, 52.94], [-0.42, -12.83, 52.81], [-2.91, -4.78, 52.78], [3.74, -7.12, 52.03], [4.94, -16.72, 51.58], [1.97, -16.22, 51.34], [-1.5, -8.06, 51.16], [2.12, -9.75, 51.17], [-0.66, -1.51, 51.23], [1.87, -13.14, 50.46], [-4.36, -6.71, 50.42], [1.97, -6.1, 49.48], [4.77, -14.41, 49.51], [-4.01, -3.75, 49.33], [-0.85, -11.69, 49.42], [0.34, -8.8, 48.85], [7.87, -14.34, 48.85], [-2.22, -6.67, 47.97], [0.88, -14.8, 47.96], [0.2, -3.06, 47.9], [2.97, -11.37, 47.9], [-2.51, -3.81, 46.51], [4.97, -9.39, 46.51], [-1.19, -9.89, 46.39], [3.15, -17.29, 46.38], [2.05, -8.02, 46.38], [6.34, -15.44, 46.38], [2.32, -4.8, 46.26], [3.42, -14.08, 46.26], [-0.39, -5.55, 44.87], [5.41, -12.09, 44.87], [-4.4, -5.65, 44.8], [1.08, -12.38, 44.8], [8.06, -14.67, 43.91], [0.52, -9.12, 43.91], [-2.62, -8.69, 43.37], [2.83, -15.45, 43.36], [-2.21, -2.49, 43.33], [3.68, -8.98, 43.33], [-2.35, -5.61, 42.42], [0.02, -14.14, 42.42], [6.31, -13.55, 41.52], [0.42, -7.05, 41.51], [0.29, -11.06, 41.47], [-5.16, -4.3, 41.48], [4.63, -16.23, 40.93], [3.58, -6.91, 40.93], [2.07, -14.1, 40.04], [-3.41, -7.37, 40.04], [4.49, -10.49, 39.98], [-1.32, -3.94, 39.98], [1.78, -11.24, 38.58], [0.68, -1.96, 38.58], [3.1, -17.32, 38.46], [-1.14, -9.86, 38.46], [6.34, -15.45, 38.46], [2.06, -8.02, 38.46], [6.61, -12.23, 38.33], [-0.87, -6.65, 38.34], [3.9, -12.98, 36.94], [1.12, -4.66, 36.94], [-0.11, -13.08, 36.88], [-3.21, -4.95, 36.88], [3.76, -7.35, 36.0], [4.93, -16.77, 36.06], [1.79, -16.05, 35.45], [-1.7, -8.04, 35.53], [2.1, -9.97, 35.33], [-0.51, -1.61, 35.45], [2.16, -13.1, 34.44], [-4.36, -6.76, 34.43], [1.8, -6.12, 33.72], [5.08, -14.84, 33.65], [-4.05, -3.59, 33.46], [-0.6, -11.88, 33.57], [0.05, -8.78, 33.25], [7.99, -14.31, 33.23], [-2.21, -6.61, 32.03], [1.23, -14.98, 31.83], [0.38, -2.43, 31.74], [3.87, -11.91, 32.14], [5.06, -9.49, 30.85], [-1.5, -9.98, 30.78], [2.32, -8.67, 31.37], [-4.09, -7.53, 29.69]], "relaxed_positions_A": [[2.12, -11.16, 6.87], [-0.0, -12.38, 8.97], [2.15, -8.67, 8.95], [4.31, -9.9, 10.47], [-0.02, -9.92, 10.49], [2.14, -11.14, 12.01], [4.29, -7.43, 12.01], [2.14, -8.67, 14.38], [0.0, -12.38, 14.38], [0.0, -9.9, 16.74], [4.29, -9.9, 16.74], [-2.14, -11.14, 18.33], [2.14, -11.14, 18.33], [2.14, -8.67, 19.92], [0.0, -12.38, 19.92], [4.29, -9.9, 22.29], [0.0, -9.9, 22.29], [2.2, -11.15, 24.63], [4.29, -7.44, 24.58], [0.02, -12.4, 26.17], [2.19, -8.68, 26.19], [4.3, -9.88, 27.89], [-0.0, -9.86, 27.57], [1.62, -11.34, 29.93], [-0.02, -7.45, 6.87], [-2.15, -8.67, 8.97], [0.0, -4.95, 8.95], [2.16, -6.18, 10.47], [-2.17, -6.2, 10.49], [0.0, -7.43, 12.01], [2.14, -3.71, 12.01], [0.0, -4.95, 14.38], [-2.14, -8.67, 14.38], [-2.14, -6.19, 16.74], [2.14, -6.19, 16.74], [-4.29, -7.43, 18.33], [0.0, -7.43, 18.33], [0.0, -4.95, 19.92], [-2.14, -8.67, 19.92], [2.14, -6.19, 22.29], [-2.14, -6.19, 22.29], [0.03, -7.38, 24.6], [-4.31, -7.38, 24.59], [-2.11, -8.66, 26.08], [0.01, -4.9, 26.15], [2.2, -6.09, 27.73], [-2.2, -6.18, 27.79], [0.06, -7.35, 29.76], [-2.17, -3.73, 6.87], [-4.29, -4.96, 8.97], [-2.14, -1.24, 8.95], [0.02, -2.47, 10.47], [-4.31, -2.49, 10.49], [-2.14, -3.71, 12.01], [0.0, 0.0, 12.01], [-2.14, -1.24, 14.38], [-4.29, -4.95, 14.38], [-4.29, -2.48, 16.74], [0.0, -2.48, 16.74], [-6.43, -3.71, 18.33], [-2.14, -3.71, 18.33], [-2.14, -1.24, 19.92], [-4.29, -4.95, 19.92], [0.0, -2.48, 22.29], [-4.29, -2.48, 22.29], [-2.17, -3.69, 24.66], [8.54, -14.87, 24.67], [-4.34, -4.89, 26.23], [6.4, -16.07, 26.33], [0.08, -2.57, 27.89], [4.27, -17.34, 27.87], [-2.35, -3.66, 30.3], [4.27, -14.88, 6.87], [2.14, -16.1, 8.97], [4.29, -12.38, 8.95], [6.45, -13.61, 10.47], [2.12, -13.63, 10.49], [4.29, -14.86, 12.01], [6.43, -11.14, 12.01], [4.29, -12.38, 14.38], [2.14, -16.1, 14.38], [2.14, -13.62, 16.74], [6.43, -13.62, 16.74], [0.0, -14.86, 18.33], [4.29, -14.86, 18.33], [4.29, -12.38, 19.92], [2.14, -16.1, 19.92], [6.43, -13.62, 22.29], [2.14, -13.62, 22.29], [4.29, -14.89, 24.69], [6.43, -11.17, 24.64], [2.11, -16.13, 26.3], [4.32, -12.42, 26.28], [6.42, -13.64, 27.87], [2.11, -13.64, 27.76], [4.17, -14.74, 30.19], [1.48, -10.85, 53.94], [-1.24, -9.5, 54.6], [2.12, -7.98, 54.6], [-0.58, -6.69, 53.64], [3.45, -12.92, 53.12], [1.57, -4.73, 52.98], [-0.43, -12.84, 52.84], [-2.91, -4.8, 52.81], [3.74, -7.14, 52.06], [4.93, -16.73, 51.61], [1.97, -16.24, 51.37], [-1.5, -8.08, 51.19], [2.12, -9.77, 51.2], [-0.67, -1.53, 51.26], [1.86, -13.16, 50.5], [-4.36, -6.73, 50.46], [1.96, -6.12, 49.51], [4.77, -14.42, 49.54], [-4.01, -3.77, 49.36], [-0.86, -11.7, 49.46], [0.34, -8.82, 48.89], [7.87, -14.36, 48.88], [-2.23, -6.69, 48.0], [0.88, -14.82, 48.0], [0.2, -3.08, 47.93], [2.96, -11.39, 47.93], [-2.51, -3.83, 46.54], [4.97, -9.4, 46.54], [-1.2, -9.91, 46.42], [3.15, -17.31, 46.41], [2.05, -8.04, 46.42], [6.34, -15.46, 46.41], [2.32, -4.82, 46.29], [3.42, -14.1, 46.29], [-0.39, -5.57, 44.9], [5.41, -12.11, 44.9], [-4.41, -5.67, 44.83], [1.07, -12.4, 44.83], [8.05, -14.69, 43.94], [0.52, -9.14, 43.95], [-2.63, -8.71, 43.4], [2.82, -15.47, 43.4], [-2.21, -2.51, 43.36], [3.68, -9.0, 43.36], [-2.35, -5.63, 42.46], [0.01, -14.16, 42.46], [6.3, -13.57, 41.56], [0.42, -7.07, 41.55], [0.29, -11.08, 41.51], [-5.16, -4.32, 41.51], [4.63, -16.25, 40.97], [3.58, -6.93, 40.96], [2.06, -14.12, 40.08], [-3.41, -7.39, 40.08], [4.49, -10.51, 40.01], [-1.33, -3.96, 40.01], [1.78, -11.25, 38.62], [0.68, -1.98, 38.62], [3.09, -17.34, 38.5], [-1.14, -9.88, 38.49], [6.34, -15.47, 38.5], [2.05, -8.03, 38.49], [6.61, -12.25, 38.37], [-0.87, -6.67, 38.37], [3.9, -13.0, 36.98], [1.12, -4.68, 36.98], [-0.12, -13.1, 36.91], [-3.22, -4.97, 36.91], [3.75, -7.38, 36.0], [4.92, -16.79, 36.07], [1.78, -16.09, 35.48], [-1.71, -8.06, 35.59], [2.09, -9.99, 35.39], [-0.5, -1.6, 35.5], [2.16, -13.14, 34.46], [-4.36, -6.76, 34.45], [1.8, -6.12, 33.78], [5.08, -14.85, 33.68], [-4.05, -3.6, 33.48], [-0.59, -11.89, 33.63], [0.02, -8.79, 33.3], [7.99, -14.32, 33.2], [-2.21, -6.62, 32.1], [1.21, -14.98, 31.9], [0.35, -2.46, 31.83], [3.86, -11.94, 32.19], [5.08, -9.52, 30.89], [-1.5, -10.0, 30.85], [2.34, -8.69, 31.49], [-4.1, -7.52, 29.72]], "largest_force_eV_per_A": 0.029}, "notes_on_the_results": {"warnings": ["RbSmSe₂'s bare levels, and so the dipole, are those of its partly filled plane, and may be far from a real surface's. So may the line-up, where the crystals hardly bond.", "SrBr₂'s bare levels, and so the dipole, are those of its partly filled plane, and may be far from a real surface's. So may the line-up, where the crystals hardly bond.", "The joined cell has rearranged, moving an atom of Sr in SrBr₂ by 1.2 Å, and another search could end elsewhere."]}, "run_times": ["structure search with the learned potential PET-MAD and D3 (186 atoms): 304 s on 16 vCPUs (AMD EPYC).", "r²SCAN+rVV10 potentials and edges of a bulk crystal in our DFT code, 2 runs (4 to 30 atoms): 5 to 19 s each on 16 vCPUs (AMD EPYC, Intel Xeon).", "HSE06 band edges of a bulk crystal in our DFT code (4 atoms): 21 s on 16 vCPUs (AMD EPYC).", "HSE06 band edges of a bulk crystal in our DFT code (30 atoms): 23 s on 60 vCPUs (AMD EPYC).", "r²SCAN+rVV10 relaxation of a slab in our DFT code, 7 runs (90 to 186 atoms): 37 to 1,984 s each on 16 vCPUs (AMD EPYC, Intel Xeon).", "r²SCAN+rVV10 single point of a slab in our DFT code, 3 runs (186 atoms): 229 to 1,243 s each on 60 vCPUs (AMD EPYC, Intel Xeon).", "r²SCAN+rVV10 single point of a slab in our DFT code, 4 runs (90 to 96 atoms): 50 to 101 s each on 16 vCPUs (AMD EPYC)."]}